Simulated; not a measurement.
{"material": "amorphous Ge₃₁As₈Se₆₁", "family": "chalcogenide glasses", "design": {"Ge": 31, "As": 8, "Sb": 0, "Si": 0, "Ga": 0, "chalcogens": {"Se": 100}}, "nominal_atomic_percent": {"Ge": 31, "As": 8, "Se": 61.0}, "method": "One small cell of this glass, which a learned potential quenched from the melt. r²SCAN-D3 in the DFT code relaxed the atoms without spin, in a cell whose volume the potential had set, and HSE06 was run on the result. A gap lies between a cell's highest filled and lowest empty levels at Γ. The gap without tail states leaves about four orbitals per hundred atoms out of each band. The formation energy is from the elements' crystals, with no correction. The quench is many orders of magnitude faster than any real melt's, and the glass has no hydrogen or pores, so a deposited film may be denser or lighter. This composition may crystallise or unmix when it is really melted. In tests r²SCAN-D3 lowered the potential's resting cells by 20 to 75 meV/atom, so the potential's structures are approximate.", "check_against_measurements": "None of these values has been checked against measurements.", "atoms_in_the_cell": {"As": 6, "Ge": 24, "Se": 47}, "shows_crystalline_order": false, "formation_energy_ev_per_atom": -0.15, "r2scan_gap_ev": 0.636, "r2scan_gap_without_tail_states_ev": 1.606, "hse06_gap_ev": 0.996, "hse06_gap_without_tail_states_ev": 2.067, "relaxation": {"converged": true, "steps": 13, "energy_change_ev": -2.242, "largest_force_left_ev_per_angstrom": 0.032}, "structure_from_the_learned_potential": {"cubic_cell_side_angstrom": 13.308, "positions_angstrom": {"As": [[6.755, 2.478, 10.831], [7.576, 7.618, 6.466], [6.98, 9.483, 9.201], [9.407, 10.295, 3.041], [4.666, 2.691, 4.435], [10.706, 9.284, 4.935]], "Ge": [[3.385, 10.872, 2.913], [13.178, 10.248, 11.045], [8.116, 4.106, 5.675], [8.948, 2.355, 3.149], [9.829, 1.962, 12.809], [12.503, 7.215, 12.278], [13.139, 10.493, 7.489], [3.192, 7.61, 3.806], [7.725, 7.112, 12.205], [4.385, 1.706, 10.941], [5.755, 1.891, 7.651], [0.259, 10.367, 3.335], [0.676, 7.147, 4.427], [3.472, 9.72, 8.436], [11.472, 0.406, 10.052], [1.604, 12.326, 10.489], [0.494, 0.23, 2.628], [1.023, 3.452, 4.188], [10.498, 5.592, 12.099], [6.162, 9.052, 1.609], [5.528, 4.792, 0.254], [2.815, 7.523, 7.339], [2.784, 2.557, 1.217], [2.024, 7.389, 10.67]], "Se": [[4.573, 1.479, 2.306], [2.759, 5.847, 9.069], [11.869, 9.432, 12.936], [3.614, 2.064, 8.727], [11.567, 11.027, 9.346], [1.96, 4.508, 2.294], [13.084, 7.906, 9.938], [2.581, 2.443, 5.656], [2.207, 12.627, 4.052], [0.527, 1.127, 10.175], [5.685, 0.798, 5.56], [12.225, 11.902, 2.004], [9.548, 2.237, 5.47], [7.745, 8.551, 3.336], [7.437, 4.214, 3.371], [0.442, 8.109, 6.736], [8.751, 9.405, 7.551], [7.442, 1.578, 12.97], [6.266, 7.272, 8.504], [1.072, 1.101, 0.521], [9.391, 7.042, 10.517], [11.906, 11.335, 5.598], [8.065, 0.249, 2.426], [6.357, 4.157, 7.28], [7.249, 0.806, 9.183], [3.453, 3.524, 12.38], [10.338, 3.42, 10.997], [5.692, 6.105, 11.525], [10.919, 13.197, 12.405], [3.834, 12.781, 11.508], [9.377, 6.003, 6.422], [5.352, 11.327, 1.72], [8.497, 12.139, 4.293], [4.607, 7.198, 1.71], [10.658, 2.903, 1.55], [4.013, 9.63, 4.81], [3.405, 9.328, 10.813], [7.323, 9.353, 12.849], [3.86, 6.185, 5.614], [12.133, 8.235, 3.168], [13.035, 5.102, 5.266], [1.472, 6.585, 12.822], [5.49, 10.842, 7.89], [1.903, 9.689, 1.563], [12.667, 1.758, 4.026], [8.801, 5.761, 0.532], [1.953, 11.654, 7.932]]}}, "structure_relaxed_by_dft": {"cubic_cell_side_angstrom": 13.308, "positions_angstrom": {"As": [[7.026, 2.624, 10.545], [7.25, 7.789, 6.368], [6.947, 9.823, 9.027], [9.506, 10.475, 3.07], [4.659, 2.716, 4.328], [10.789, 9.409, 4.985]], "Ge": [[3.396, 10.771, 2.765], [12.723, 10.391, 11.529], [8.256, 4.298, 5.692], [9.085, 2.462, 3.23], [9.945, 2.154, 12.86], [12.228, 7.246, 12.33], [12.688, 10.232, 7.863], [3.371, 7.527, 3.952], [7.607, 6.993, 12.15], [4.686, 1.693, 10.823], [5.889, 1.914, 7.596], [0.412, 10.262, 3.377], [0.814, 7.058, 4.346], [3.247, 9.686, 8.568], [11.451, 0.578, 9.898], [1.619, 12.422, 10.765], [0.564, 0.05, 2.492], [1.071, 3.266, 4.105], [10.34, 5.694, 12.016], [6.207, 8.99, 1.705], [5.888, 4.255, 0.23], [2.779, 7.458, 7.432], [2.914, 2.315, 1.073], [1.748, 7.358, 10.741]], "Se": [[4.767, 1.405, 2.212], [2.496, 5.802, 9.136], [11.224, 9.154, 13.202], [3.771, 2.153, 8.675], [11.255, 11.355, 9.677], [2.108, 4.249, 2.214], [12.804, 8.058, 10.105], [2.633, 2.242, 5.534], [2.361, 12.601, 3.863], [0.563, 1.14, 10.019], [5.807, 0.89, 5.47], [12.312, 11.726, 1.936], [9.86, 2.55, 5.487], [7.942, 8.575, 3.287], [7.44, 4.206, 3.446], [0.637, 8.04, 6.502], [8.517, 9.704, 7.142], [7.463, 1.957, 12.818], [6.218, 7.567, 8.619], [1.124, 0.97, 0.392], [9.151, 6.928, 10.357], [11.946, 11.341, 5.69], [8.121, 0.355, 2.574], [6.623, 4.178, 7.412], [7.469, 0.78, 8.991], [3.659, 3.41, 12.379], [10.754, 3.539, 11.12], [5.729, 5.696, 11.578], [10.676, 0.037, 12.3], [4.04, 12.898, 11.51], [9.244, 6.372, 6.3], [5.45, 11.25, 1.722], [8.493, 12.218, 4.4], [4.742, 7.067, 2.003], [10.694, 3.137, 1.59], [3.981, 9.623, 4.801], [3.236, 9.178, 10.926], [6.93, 9.174, 12.737], [4.05, 6.196, 5.853], [12.262, 8.153, 3.184], [13.039, 4.993, 4.904], [1.163, 6.447, 12.837], [5.099, 11.054, 8.055], [1.947, 9.524, 1.467], [12.78, 1.536, 3.954], [8.817, 5.83, 0.535], [1.655, 11.437, 8.157]]}}, "run_times": ["a learned potential's quench at 0.5 K/ps in LAMMPS, 4 melts to a run, 4 runs (400 atoms): 6,482 to 6,546 s each on 4 vCPUs (AMD EPYC).", "a learned potential's quench of 6 small cells in LAMMPS (80 atoms): 233 s on 4 vCPUs (AMD EPYC).", "r²SCAN-D3 relaxation, 6 runs (77 to 83 atoms): 171 to 330 s each on 16 vCPUs (AMD EPYC).", "r²SCAN-D3 single point, 6 runs (77 to 83 atoms): 14 to 18 s each on 16 vCPUs (AMD EPYC, Intel Xeon).", "HSE06 single point, 6 runs (77 to 83 atoms): 31 to 49 s each on 16 vCPUs (AMD EPYC, Intel Xeon)."]}